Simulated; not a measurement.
{"property": "segregation of a dopant, solute or vacancy to a planar fault", "host": "Ge", "host_structure": "diamond-cubic", "fault": "intrinsic stacking fault on (1 1 1)", "guest": "B on a site of Ge, at a charge of −1", "series": ["Guests on sites of Ge at the intrinsic stacking fault on (1 1 1) in diamond-cubic Ge"], "definition": "A segregation energy is that of the cell with the guest at a site, less that with it at the reference, 12.7 Å from the fault's middle. A negative one means that the fault binds the guest. The cell has a uniform background of opposite charge, and no free carriers. The record is for this charge alone, which needn't be the stable one.", "method": "r²SCAN in VASP 6.6.1, with plane waves and PAW, in a fixed periodic cell of 192 sites, in which the faults lie 26 Å apart and the guest 13.9 Å from its images. The learned potential PET-MAD, which knows no charge, relaxed 20 starts, with the guest or its neighbours pushed off each site. r²SCAN relaxed every atom, from each ideal site, shaken and without symmetry. It took the PAW files Ge and B, and our own optimiser moved the atoms. Any Bader charges are critic2's, on VASP's grid, and any moments are within the PAW spheres. The plane waves had a cutoff of 400 eV, with Gaussian smearing of 0.01 eV, and energies are taken to zero width. The k-mesh was 2×2×1, shifted off Γ. Each final structure was run with and without spin, unless it had closed shells and a gap of over 0.4 eV, and the lower state kept. HSE06 and PBEsol repeated the main sites as single points on r²SCAN's structures, at 400 and 400 eV. The structures were scaled by 1.004 for PBEsol, which brings the pure host to that functional's own volume. HSE06 began from r²SCAN's spin, at the one k-point (¼, ¼, ¼) and with a coarser grid for the orbitals, and its energies add r²SCAN's change from those to its own mesh and grid. There is no spin–orbit coupling, and no vibration or temperature. Neighbours are listed out to 3.00 Å, or to 1.22 times the nearest one's distance if that is more. The clean fault's and the perfect crystal's values are from smaller cells, with their own meshes and cutoffs. VASP's warning BRMIX is harmless where it comes from starting a charged cell with neutral atoms' densities.", "known_errors": "No segregation energy has been checked against a measurement. Wider or longer cells moved ten guests' energies by 0.003 eV (3%) on average, and at most by 0.019. A search with about three times the starts, and harder shakes, changed one of 32 cases drawn at random by over 0.01 eV: an interstitial H, by 0.08. None of those guests had a lone pair. Any checks and tests that are quoted were made in another program, our DFT code, on like cells. On 33 cases in semiconductors, the two programs' segregation energies differed on average by 0.005 eV (2%) in r²SCAN and 0.004 (2%) in HSE06, and at most by 0.04 of 1.5 eV.", "segregation_energy_on_the_site_nearest_the_fault's_middle_eV": {"r2SCAN": 0.086, "HSE06": 0.074, "PBEsol": 0.075}, "agreement": "The methods agree on the sign. They span 0.012, or 15% of their mean size.", "lowest_site_near_the_fault": {"height_ang": -3.71, "segregation_energy_eV": {"r2SCAN": 0.018, "HSE06": 0.014, "PBEsol": 0.014}}, "sites": [{"height_ang": -0.41, "segregation_energy_eV": {"r2SCAN": 0.086, "HSE06": 0.074, "PBEsol": 0.075}, "r2SCAN": {"without_the_guest": {"stacking": "hexagonal", "neighbours_ang": "3 Ge at 2.462, 1 Ge at 2.476"}, "neighbours_ang": "3 Ge at 2.152, 1 Ge at 2.176", "move_off_the_site_ang": 0.01, "bader_charge_e": -0.3, "gap_on_a_mesh_that_misses_the_band_edges_eV": 0.79}}, {"height_ang": -2.89, "segregation_energy_eV": {"r2SCAN": 0.074, "HSE06": 0.065, "PBEsol": 0.067}, "r2SCAN": {"without_the_guest": {"stacking": "hexagonal", "neighbours_ang": "3 Ge at 2.460, 1 Ge at 2.476"}, "neighbours_ang": "3 Ge at 2.154, 1 Ge at 2.179", "move_off_the_site_ang": 0.0, "bader_charge_e": -0.3, "gap_on_a_mesh_that_misses_the_band_edges_eV": 0.8}}, {"height_ang": -3.71, "segregation_energy_eV": {"r2SCAN": 0.018, "HSE06": 0.014, "PBEsol": 0.014}, "r2SCAN": {"without_the_guest": {"stacking": "cubic", "neighbours_ang": "4 Ge at 2.460"}, "neighbours_ang": "2 Ge at 2.152, 2 Ge at 2.156", "move_off_the_site_ang": 0.0, "bader_charge_e": -0.3, "gap_on_a_mesh_that_misses_the_band_edges_eV": 0.82}}, {"height_ang": -10.27, "segregation_energy_eV": {"r2SCAN": 0.0}, "r2SCAN": {"without_the_guest": {"stacking": "cubic", "neighbours_ang": "4 Ge at 2.459"}, "neighbours_ang": "4 Ge at 2.156", "move_off_the_site_ang": 0.0, "bader_charge_e": -0.3, "gap_on_a_mesh_that_misses_the_band_edges_eV": 0.86}}, {"height_ang": -12.73, "role": "the reference", "stands_at_eV": 0.0, "r2SCAN": {"without_the_guest": {"stacking": "cubic", "neighbours_ang": "4 Ge at 2.459"}, "neighbours_ang": "4 Ge at 2.155", "move_off_the_site_ang": 0.0, "bader_charge_e": -0.3, "gap_on_a_mesh_that_misses_the_band_edges_eV": 0.87}}], "clean_fault_r2SCAN": {"energy_mJ_per_m2": 77.3, "expansion_along_the_normal_ang": 0.038, "volume_for_each_site_ang3": 22.94}, "perfect_crystal_r2SCAN": {"space_group": "Fd-3m (227)", "unstrained_cell_to_which_the_indices_refer": {"a_ang": 5.68, "b_ang": 5.68, "c_ang": 5.68, "alpha": 90.0, "beta": 90.0, "gamma": 90.0}, "bulk_modulus_at_fixed_shape_and_sites_GPa": 73, "unstrained_gap_on_its_own_denser_mesh_eV": 0.37}, "structures_r2SCAN": {"about": "The atoms are those nearest the guest, in Å from it, with z along the fault's normal.", "cell_ang": [[12.049, -6.957, 0.0], [0.0, 13.913, 0.0], [0.0, 0.0, 26.272]], "at_a_height_of_-0.41_ang": ["B 0.000 0.000 0.000", "Ge 1.756 1.014 0.717", "Ge -0.002 -2.031 0.717", "Ge -1.760 1.014 0.717", "Ge -0.001 -0.001 -2.176", "Ge 1.969 3.399 0.001", "Ge 3.929 0.006 0.001", "Ge -1.960 -3.407 0.001", "Ge 1.958 -3.408 0.001", "Ge -3.931 0.006 0.001", "Ge -1.973 3.400 0.001", "Ge 1.969 1.136 3.215", "Ge -1.970 1.135 3.214", "Ge -0.001 -2.276 3.214", "Ge 1.953 1.127 -3.240", "Ge -0.002 -2.259 -3.241", "Ge -1.957 1.127 -3.241", "Ge 0.000 -0.001 4.138"], "at_the_reference": ["B 0.000 0.000 0.000", "Ge -0.002 -0.001 2.153", "Ge 1.761 1.017 -0.715", "Ge -0.002 -2.034 -0.715", "Ge -1.763 1.016 -0.715", "Ge 1.953 -1.129 3.208", "Ge -0.001 2.256 3.208", "Ge 1.973 1.141 -3.194", "Ge -1.956 -1.130 3.208", "Ge -0.002 -2.279 -3.194", "Ge -1.976 1.140 -3.194", "Ge 3.932 0.010 -0.011", "Ge 1.974 3.401 -0.011", "Ge 1.956 -3.412 -0.011", "Ge -1.977 3.400 -0.011", "Ge -1.959 -3.412 -0.011", "Ge -3.934 0.010 -0.011"]}, "run_times": ["r²SCAN relaxation of the perfect crystal, in VASP (2 atoms): 169 s on 16 vCPUs (AMD EPYC).", "r²SCAN relaxation of a fault, with single points of it and of the perfect crystal, in VASP (16 atoms): 243 s on 32 vCPUs (AMD EPYC).", "a search of a guest's sites and forms on the learned potential PET-MAD (192 atoms): 103 s on 16 vCPUs (AMD EPYC).", "r²SCAN runs of the wide cell without a guest, in VASP, 2 runs (192 atoms): 699 to 1,916 s each on 32 vCPUs (AMD EPYC, Intel Xeon).", "r²SCAN relaxation and single point of a guest at one site, in VASP, 5 runs (192 atoms): 2,197 to 3,077 s each on 32 vCPUs (AMD EPYC).", "HSE06 single points on r²SCAN's structures, in VASP, 4 runs (192 atoms): 2,411 to 4,201 s each on 32 vCPUs (AMD EPYC, Intel Xeon).", "PBEsol search for the perfect crystal's volume, in VASP (2 atoms): 15 s on 16 vCPUs (AMD EPYC).", "PBEsol single points on r²SCAN's structures, in VASP, 4 runs (192 atoms): 257 to 345 s each on 32 vCPUs (AMD EPYC)."]}